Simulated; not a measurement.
{"material": "C2/m In₂Ge₂O₇(110) on Cmcm InPO₄(112)", "family": "junctions of semiconductors and insulators", "design": {"substrate": "InPO4", "film": "In2Ge2O7", "fit": 1}, "method": "One abrupt interface between two stoichiometric slabs in vacuum, at 0 K, with the film strained to the substrate. Indices are on the axes of each space group's standard setting. Each crystal was relaxed beforehand in r²SCAN+rVV10 in VASP. The learned potential PET-MAD ranked its faces and endings, and with D3 chose the arrangement, and but for magnetic metals and some other magnets set the film's thinning and inner displacements and each slab's far face, which DFT holds as they are. r²SCAN+rVV10 in our DFT code (PAW, 480 eV, dipole correction) relaxed up to 6 Å on each side of the interface, and the same atoms of each slab alone, for up to three pairs of endings. The values are those of the pair with the highest work of separation less the cost of its two cuts, which is the potential's less what the bare slabs gain in DFT. Band edges are those of the unstrained bulk crystals in HSE06, plus any spin–orbit shift from r²SCAN in VASP, lined up by the atoms' potentials in each slab's middle, and followed to the interface along any field there.", "check_against_measurements": {"summary": "The valence offsets were compared with published measurements on 103 pairs, whatever face was measured, and the conduction offsets on 40, many of them derived from measured gaps. They were 0.91 and 0.93 eV off (root mean square). Half of the valence offsets were within 0.38 eV, but 19 missed by over 1 eV, and the worst by 3.9 eV. Sorted afterwards, those with a face that is said to be made neutral by a partly filled plane, or with a warning of a field, did no better than predicting no change, and those with a gap of over 6 eV were about 1.2 eV off. The work and the dipole are unchecked. About a fifth of the library was added after this comparison: most of its magnets, ordered alloys and semimetals, every crystal of over 24 atoms, and those with Pr, Nd or a noble gas.", "properties": {"valence offset": {"bar": "missed, with a mean error in a change of 0.92 eV, against a bar of 0.35 and 1.76 for predicting no change", "least_change_taken_as_resolved": "0.95 eV"}, "conduction offset": {"bar": "missed, with a mean error in a change of 0.70 eV, against a bar of 0.35 and 1.42 for predicting no change", "least_change_taken_as_resolved": "0.95 eV"}}}, "warnings": ["Nothing tests how far the two crystals would react in time, or whether this interface could be grown. Other faces, endings or oxygen contents can give very different values."], "caution": "Some of these results are doubtful; see the notes after them.", "substrate": {"formula": "InPO4", "space_group": "Cmcm", "lattice_lengths_A": [5.329, 7.944, 6.783], "face": "(112)", "cells_in_the_ending": 1, "outer_planes_before_relaxing": "O, O₂ at 1.0 Å, PO at 1.3 Å, In₂ at 1.7 Å", "on_the_relaxed_bare_face": "each element's outermost atom lies at a depth of 0.0 Å for O, 0.9 Å for P and 1.5 Å for In", "hse06_gap_eV": 4.53, "r2scan_rvv10_gap_without_spin_orbit_coupling_eV": 3.34, "spin_orbit_coupling_included": true, "bare_ionisation_energy_eV": 9.23, "bare_electron_affinity_eV": 4.7}, "film": {"formula": "In2Ge2O7", "space_group": "C2/m", "lattice_lengths_A": [6.693, 8.808, 4.938], "face": "(110)", "cells_in_the_ending": 1, "outer_planes_before_relaxing": "O₂, In at 0.5 Å, Ge at 0.9 Å, O at 1.8 Å", "on_the_relaxed_bare_face": "each element's outermost atom lies at a depth of 0.0 Å for O, 0.8 Å for In and 1.0 Å for Ge", "note": "The lattice lengths are the unstrained crystal's, and the bare levels the strained film's.", "hse06_gap_eV": 3.88, "r2scan_rvv10_gap_without_spin_orbit_coupling_eV": 2.72, "spin_orbit_coupling_included": true, "bare_ionisation_energy_eV": 8.82, "bare_electron_affinity_eV": 4.94}, "fit": "2 cells of In₂Ge₂O₇(110) on 1 of InPO₄(112), with [001] along [1-10], in 53.3 Å² and 172 atoms; the film is strained by +1.9% and −3.4% in the plane and +0.9% along its normal", "values": {"valence_offset_eV": -0.21, "conduction_offset_eV": -0.86, "work_of_separation_J_per_m2": 1.55, "shortest_distance_across_A": 2.06, "interface_dipole_eV": -0.62, "alignment": "staggered (type II), with the lower conduction edge in In₂Ge₂O₇ and the higher valence edge in InPO₄"}, "standard_errors": {}, "definitions": {"valence_offset_eV": "The film's valence edge less the substrate's.", "conduction_offset_eV": "The film's conduction edge less the substrate's.", "work_of_separation_J_per_m2": "The energy to part the interface into two relaxed slabs, with the film still strained.", "shortest_distance_across_A": "The shortest distance between an atom of the substrate and one of the film.", "interface_dipole_eV": "How far joining raises the film's levels against the substrate's, from where a common vacuum level puts them."}, "search": ["the learned potential PET-MAD, with D3's dispersion, relaxed 32 placings, and has a work of separation of 1.51 J/m² for this one", "InPO₄ ends, before relaxing and in one cell of its face, in O, O₂ at 1.0 Å, PO at 1.3 Å, In₂ at 1.7 Å", "In₂Ge₂O₇ ends, before relaxing and in one cell of its face, in O₂, In at 0.5 Å, Ge at 0.9 Å, O at 1.8 Å"], "other_endings": [], "bonding": "shortest distance across 2.06 Å (In–O, the film's atom first); contacts within 1.17 times their covalent radii and 0.7 Å of both atoms' shortest: In–O 5.6 per nm² at 2.06–2.29 Å, O–In 7.5 per nm² at 2.22–2.28 Å, Ge–In 1.9 per nm² at 2.90 Å", "structure": {"cell_A": [[4.783, 0.0, 0.0], [1.154, 11.152, 0.0], [0.0, 0.0, 53.76]], "symbols": "O O O P O In In O P O O O O O O P O In In O P O O O O O O P O In In O P O O O O O O P O In In O P O O O O O O P O In In O P O O O O O O P O In In O P O O O O O O P O In In O P O O O O O In Ge O O O Ge In O O O O In Ge O O O Ge In O O O O In Ge O O O Ge In O O O O In Ge O O O Ge In O O O O In Ge O O O Ge In O O O O In Ge O O O Ge In O O O O In Ge O O O Ge In O O O O In Ge O O O Ge In O O", "substrate_atoms": 84, "positions_from_the_learned_potential_A": [[3.83, 5.9, 7.18], [5.57, 7.84, 7.13], [3.45, 2.32, 7.73], [4.38, 7.2, 7.86], [5.49, 11.11, 7.77], [4.03, 4.19, 8.34], [1.67, 9.38, 8.27], [3.39, 8.35, 8.04], [3.59, 1.03, 8.61], [4.91, 6.69, 9.22], [2.21, 0.46, 8.99], [1.13, 3.88, 9.18], [4.33, 1.46, 9.88], [3.2, 4.53, 10.28], [1.63, 9.83, 10.38], [1.7, 4.12, 10.58], [2.47, 7.53, 10.66], [1.2, 0.74, 10.88], [4.14, 6.34, 11.08], [1.09, 5.21, 11.41], [1.76, 8.63, 11.4], [1.69, 2.83, 11.45], [5.1, 8.19, 11.78], [2.85, 0.17, 12.0], [2.43, 9.13, 12.67], [0.18, 1.05, 12.96], [3.54, 6.42, 13.12], [3.5, 0.62, 13.29], [4.24, 4.05, 13.31], [4.12, 8.48, 13.68], [1.15, 2.9, 13.68], [2.85, 1.75, 14.05], [3.59, 5.18, 14.07], [4.7, 10.53, 14.24], [2.12, 4.74, 14.4], [1.04, 7.82, 14.69], [4.24, 5.62, 15.36], [3.15, 8.69, 15.65], [0.57, 2.91, 15.81], [1.69, 8.26, 15.98], [1.27, 0.54, 16.0], [1.15, 4.96, 16.37], [4.12, 10.54, 16.37], [1.04, 9.39, 16.74], [0.62, 1.67, 16.76], [1.73, 7.02, 16.93], [3.94, 1.23, 17.09], [2.85, 4.31, 17.38], [1.27, 2.11, 18.05], [4.97, 5.18, 18.34], [3.54, 10.55, 18.5], [3.5, 4.74, 18.68], [4.24, 8.17, 18.69], [2.97, 1.45, 19.06], [1.15, 7.03, 19.06], [2.85, 5.88, 19.43], [3.59, 9.31, 19.45], [3.55, 3.5, 19.63], [2.12, 8.87, 19.79], [4.66, 0.79, 20.08], [4.23, 9.72, 20.76], [1.94, 1.76, 21.01], [0.74, 7.11, 21.25], [0.52, 1.24, 21.38], [1.2, 4.66, 21.37], [1.19, 9.19, 21.79], [2.97, 3.61, 21.69], [4.53, 2.3, 22.13], [0.62, 5.84, 22.15], [1.79, 11.14, 22.32], [3.89, 5.56, 22.38], [2.81, 8.34, 22.91], [1.21, 6.07, 23.53], [4.71, 9.85, 23.62], [2.86, 3.76, 23.81], [3.54, 8.95, 24.11], [3.67, 1.92, 25.31], [3.11, 5.86, 24.42], [0.14, 0.18, 24.7], [2.53, 9.64, 25.03], [2.38, 2.65, 24.77], [4.19, 7.77, 24.92], [1.56, 1.64, 24.02], [1.7, 3.44, 25.89], [4.65, 2.4, 46.63], [2.87, 4.91, 46.34], [1.26, 1.07, 45.84], [3.69, 3.52, 45.65], [2.56, 2.42, 44.8], [4.8, 4.06, 44.41], [0.64, 0.9, 43.86], [5.73, 10.73, 43.1], [2.05, 2.13, 42.73], [1.29, 4.04, 42.1], [3.17, 0.26, 42.3], [0.92, 1.07, 41.21], [3.41, 2.91, 41.2], [2.68, 4.87, 40.67], [4.38, 1.76, 40.3], [3.46, 0.54, 39.44], [0.34, 2.68, 39.05], [2.01, 4.82, 38.66], [1.09, 3.6, 37.8], [2.79, 0.48, 37.43], [2.06, 2.44, 36.9], [4.55, 4.29, 36.89], [2.22, 5.03, 35.92], [4.13, 1.3, 35.9], [3.4, 3.26, 35.37], [0.32, 0.15, 35.0], [4.76, 4.5, 34.15], [1.07, 1.06, 33.75], [2.73, 3.2, 33.36], [1.81, 1.98, 32.5], [4.09, 4.45, 32.13], [2.78, 0.83, 31.6], [0.5, 2.68, 31.59], [2.96, 3.44, 30.58], [1.26, 10.84, 30.55], [4.11, 1.63, 30.07], [1.59, 4.14, 29.77], [0.66, 2.95, 28.91], [3.37, 10.41, 28.62], [3.43, 1.6, 28.05], [2.59, 0.26, 27.25], [4.8, 2.83, 26.92], [3.97, 4.91, 26.26], [1.13, 0.86, 26.55], [5.22, 7.97, 46.63], [3.45, 10.49, 46.34], [1.84, 6.65, 45.84], [4.27, 9.09, 45.65], [3.14, 8.0, 44.8], [5.37, 9.64, 44.41], [1.22, 6.48, 43.86], [5.15, 5.15, 43.1], [2.62, 7.71, 42.73], [1.86, 9.62, 42.1], [3.75, 5.83, 42.3], [1.49, 6.65, 41.21], [3.99, 8.49, 41.2], [3.25, 10.45, 40.67], [4.96, 7.34, 40.3], [4.04, 6.12, 39.44], [0.92, 8.25, 39.05], [2.58, 10.39, 38.66], [1.66, 9.17, 37.8], [3.37, 6.06, 37.43], [2.63, 8.02, 36.9], [5.13, 9.87, 36.89], [2.8, 10.61, 35.92], [4.71, 6.88, 35.9], [3.98, 8.84, 35.37], [0.9, 5.72, 35.0], [5.34, 10.08, 34.15], [1.64, 6.64, 33.75], [3.31, 8.78, 33.36], [2.39, 7.56, 32.5], [4.67, 10.02, 32.13], [3.36, 6.4, 31.6], [1.07, 8.25, 31.59], [3.48, 8.92, 30.71], [0.66, 5.29, 30.7], [4.73, 7.24, 30.08], [2.24, 9.66, 29.7], [1.34, 8.46, 28.8], [2.16, 5.27, 28.57], [4.12, 7.15, 28.03], [3.05, 5.98, 27.3], [5.42, 8.33, 26.76], [4.88, 10.36, 26.36], [1.97, 6.78, 26.17]], "relaxed_positions_A": [[3.83, 5.9, 7.18], [5.57, 7.84, 7.13], [3.45, 2.32, 7.73], [4.38, 7.2, 7.86], [5.49, 11.11, 7.77], [4.03, 4.19, 8.34], [1.67, 9.38, 8.27], [3.39, 8.35, 8.04], [3.59, 1.03, 8.61], [4.91, 6.69, 9.22], [2.21, 0.46, 8.99], [1.13, 3.88, 9.18], [4.33, 1.46, 9.88], [3.2, 4.53, 10.28], [1.63, 9.83, 10.38], [1.7, 4.12, 10.58], [2.47, 7.53, 10.66], [1.2, 0.74, 10.88], [4.14, 6.34, 11.08], [1.09, 5.21, 11.41], [1.76, 8.63, 11.4], [1.69, 2.83, 11.45], [5.1, 8.19, 11.78], [2.85, 0.17, 12.0], [2.43, 9.13, 12.67], [0.18, 1.05, 12.96], [3.54, 6.42, 13.12], [3.5, 0.62, 13.29], [4.24, 4.05, 13.31], [4.12, 8.48, 13.68], [1.15, 2.9, 13.68], [2.85, 1.75, 14.05], [3.59, 5.18, 14.07], [4.7, 10.53, 14.24], [2.12, 4.74, 14.4], [1.04, 7.82, 14.69], [4.24, 5.62, 15.36], [3.15, 8.69, 15.65], [0.57, 2.91, 15.81], [1.69, 8.26, 15.98], [1.27, 0.54, 16.0], [1.15, 4.96, 16.37], [4.12, 10.54, 16.37], [1.04, 9.39, 16.74], [0.62, 1.67, 16.76], [1.73, 7.02, 16.93], [3.94, 1.23, 17.09], [2.85, 4.31, 17.38], [1.27, 2.11, 18.05], [4.97, 5.18, 18.34], [3.54, 10.55, 18.5], [3.5, 4.74, 18.68], [4.24, 8.17, 18.69], [2.97, 1.45, 19.06], [1.15, 7.03, 19.06], [2.85, 5.88, 19.43], [3.59, 9.31, 19.45], [3.55, 3.5, 19.63], [2.12, 8.87, 19.79], [4.66, 0.79, 20.08], [4.23, 9.72, 20.76], [1.94, 1.76, 21.02], [0.74, 7.1, 21.25], [0.52, 1.23, 21.39], [1.19, 4.65, 21.38], [1.19, 9.19, 21.78], [2.97, 3.6, 21.69], [4.52, 2.29, 22.15], [0.61, 5.82, 22.15], [1.79, 11.13, 22.32], [3.88, 5.56, 22.36], [2.79, 8.33, 22.92], [1.19, 6.05, 23.53], [4.7, 9.84, 23.62], [2.86, 3.76, 23.81], [3.53, 8.94, 24.11], [3.66, 1.91, 25.3], [3.1, 5.86, 24.4], [0.14, 0.17, 24.69], [2.52, 9.64, 25.04], [2.38, 2.65, 24.78], [4.19, 7.76, 24.91], [1.56, 1.64, 24.02], [1.71, 3.43, 25.91], [4.64, 2.39, 46.62], [2.87, 4.91, 46.33], [1.26, 1.07, 45.82], [3.69, 3.51, 45.64], [2.56, 2.42, 44.79], [4.8, 4.05, 44.4], [0.64, 0.9, 43.84], [5.72, 10.72, 43.09], [2.04, 2.12, 42.72], [1.28, 4.04, 42.08], [3.17, 0.25, 42.29], [0.91, 1.06, 41.2], [3.41, 2.91, 41.19], [2.67, 4.87, 40.66], [4.38, 1.75, 40.29], [3.46, 0.53, 39.43], [0.34, 2.67, 39.04], [2.0, 4.81, 38.64], [1.09, 3.59, 37.79], [2.79, 0.48, 37.42], [2.05, 2.44, 36.89], [4.55, 4.28, 36.87], [2.22, 5.03, 35.9], [4.13, 1.29, 35.89], [3.4, 3.25, 35.36], [0.32, 0.14, 34.99], [4.76, 4.5, 34.13], [1.06, 1.06, 33.74], [2.73, 3.2, 33.34], [1.81, 1.98, 32.49], [4.09, 4.44, 32.12], [2.78, 0.82, 31.59], [0.49, 2.67, 31.57], [2.96, 3.43, 30.56], [1.26, 10.84, 30.54], [4.11, 1.63, 30.05], [1.6, 4.15, 29.76], [0.66, 2.96, 28.9], [3.39, 10.42, 28.62], [3.43, 1.6, 28.05], [2.59, 0.26, 27.24], [4.8, 2.83, 26.91], [3.98, 4.9, 26.25], [1.12, 0.86, 26.55], [5.22, 7.97, 46.62], [3.44, 10.48, 46.33], [1.84, 6.64, 45.82], [4.27, 9.09, 45.64], [3.14, 7.99, 44.79], [5.37, 9.63, 44.4], [1.22, 6.47, 43.84], [5.15, 5.15, 43.09], [2.62, 7.7, 42.72], [1.86, 9.61, 42.08], [3.75, 5.82, 42.29], [1.49, 6.64, 41.2], [3.98, 8.48, 41.19], [3.25, 10.44, 40.66], [4.95, 7.33, 40.29], [4.04, 6.11, 39.43], [0.92, 8.25, 39.04], [2.58, 10.39, 38.64], [1.66, 9.17, 37.79], [3.36, 6.05, 37.42], [2.63, 8.01, 36.89], [5.13, 9.86, 36.87], [2.79, 10.6, 35.9], [4.71, 6.87, 35.89], [3.98, 8.83, 35.36], [0.89, 5.71, 34.99], [5.34, 10.07, 34.13], [1.64, 6.63, 33.74], [3.31, 8.77, 33.34], [2.39, 7.55, 32.49], [4.67, 10.02, 32.12], [3.36, 6.4, 31.59], [1.07, 8.25, 31.57], [3.48, 8.91, 30.7], [0.67, 5.29, 30.7], [4.74, 7.23, 30.07], [2.25, 9.66, 29.69], [1.34, 8.47, 28.79], [2.16, 5.31, 28.59], [4.13, 7.15, 28.02], [3.05, 5.97, 27.3], [5.43, 8.33, 26.75], [4.87, 10.35, 26.35], [1.97, 6.77, 26.17]], "largest_force_eV_per_A": 0.066}, "notes_on_the_results": {"warnings": ["The joined cell has rearranged, moving an atom of O in InPO₄ by 1.6 Å, and another search could end elsewhere.", "Alone, the slab of InPO₄ has rearranged, moving an atom of O by 1.8 Å. Its bare levels are that slab's, and the work is measured against it."]}, "run_times": ["structure search with the learned potential PET-MAD and D3 (172 atoms): 512 s on 16 vCPUs (AMD EPYC).", "r²SCAN+rVV10 potentials and edges of a bulk crystal in our DFT code, 2 runs (11 to 12 atoms): 6 to 8 s each on 16 vCPUs (AMD EPYC).", "HSE06 band edges of a bulk crystal in our DFT code, 2 runs (11 to 12 atoms): 14 to 18 s each on 16 vCPUs (AMD EPYC, Intel Xeon).", "r²SCAN+rVV10 relaxation of a slab in our DFT code, 3 runs (84 to 172 atoms): 116 to 265 s each on 16 vCPUs (AMD EPYC, Intel Xeon).", "r²SCAN+rVV10 single point of a slab in our DFT code, 3 runs (84 to 172 atoms): 52 to 115 s each on 16 vCPUs (AMD EPYC, Intel Xeon)."]}